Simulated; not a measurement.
{"formula": "BaRuSn4", "space_group": "I4/mcm", "property": "plasma frequency and Fermi velocity", "method": {"name": "r²SCAN", "program": "The DFT code and BoltzTraP2 26.3.1", "known_error": "In our tests on 28 metals, its plasma frequencies missed the measured ones by 13% in the median and were mostly too high, most of all in the magnets Fe and FeSn, at 1.7 and 2.6 times the measured."}, "notes": ["BoltzTraP2 interpolated the bands from 153 irreducible k-points. The sums over the Fermi surface are at 300 K, without spin–orbit coupling. The plasma frequency is Drude's, unscreened. All electrons are taken to have one mean free path λ, which isn't calculated. Correlations that make electrons heavier are left out."], "structure": {"cell": {"a": 6.78, "c": 14.955}, "sites": [["Ba", "4c", 0, 0, 0], ["Ru", "4a", 0, 0, 0.25], ["Sn", "16l", 0.1591, 0.6591, 0.1709]], "relaxed_in": "r²SCAN", "starting_structure": "a guess, made by putting other elements into another crystal's structure, and relaxing or resizing it with learned potentials"}, "values": {"plasma_frequency_eV": 1.64, "rms_fermi_velocity_1e5_m_per_s": 3.81, "resistivity_times_mean_free_path_1e-16_ohm_m2": 73.2, "lowest_plasma_frequency_eV": 1.55, "highest_plasma_frequency_eV": 1.79, "resistivity_times_mean_free_path_along_best_axis_1e-16_ohm_m2": 63.0, "resistivity_times_mean_free_path_along_worst_axis_1e-16_ohm_m2": 79.6}, "ground_state": {"method": "r²SCAN", "program": "dft", "energy_above_hull_meV_per_atom": 101, "magnetic_order": "none"}, "notes_on_the_results": {"notes": ["The plasma frequency is 1.55 eV in the ab plane and 1.79 along c, with a root mean square of 1.64. On their own k-mesh, these sums have 0.20 states per eV and atom at the Fermi level.", "The resistivity times λ is 79.6 × 10⁻¹⁶ Ω m² in the ab plane and 63.0 along c, with a harmonic mean of 73.2."]}, "run_times": {"this_property": ["r²SCAN single point with band energies (12 atoms, 147 k-points, bands at 27 k-points): 36 s on 4 vCPUs (Intel Xeon).", "r²SCAN single point with band energies, 4 runs (12 atoms, 147 k-points): from 23 s (bands at 153 k-points) to 57 s (bands at 320 k-points) on 16 vCPUs (Intel Xeon), summing to 2.7 min.", "BoltzTraP2, band interpolation and Boltzmann transport, 3 runs (12 atoms, 7 bands): from 2 s (27 irreducible k-points) to 2 s (153 irreducible k-points) on 4 vCPUs (AMD EPYC), summing to 6 s.", "Together these used 45 vCPU-minutes."]}}